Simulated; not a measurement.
{"material": "P4/nmm SmSF(001) on R-3m Th₃N₄(0001)", "family": "junctions of semiconductors and insulators", "design": {"substrate": "Th3N4", "film": "SmSF", "fit": 1}, "method": "One abrupt interface between two stoichiometric slabs in vacuum, at 0 K, with the film strained to the substrate. Indices are on the axes of each space group's standard setting. Each crystal was relaxed beforehand in r²SCAN+rVV10 in VASP. The learned potential PET-MAD ranked its faces and endings, and with D3 chose the arrangement, and but for magnetic metals and some other magnets set the film's thinning and inner displacements and each slab's far face, which DFT holds as they are. r²SCAN+rVV10 in our DFT code (PAW, 480 eV, dipole correction) relaxed up to 6 Å on each side of the interface, and the same atoms of each slab alone, for up to three pairs of endings. The values are those of the pair with the highest work of separation less the cost of its two cuts, which is the potential's less what the bare slabs gain in DFT. Band edges are those of the unstrained bulk crystals in HSE06, plus any spin–orbit shift from r²SCAN in VASP, lined up by the atoms' potentials in each slab's middle, and followed to the interface along any field there.", "check_against_measurements": {"summary": "The valence offsets were compared with published measurements on 103 pairs, whatever face was measured, and the conduction offsets on 40, many of them derived from measured gaps. They were 0.91 and 0.93 eV off (root mean square). Half of the valence offsets were within 0.38 eV, but 19 missed by over 1 eV, and the worst by 3.9 eV. Sorted afterwards, those with a face that is said to be made neutral by a partly filled plane, or with a warning of a field, did no better than predicting no change, and those with a gap of over 6 eV were about 1.2 eV off. The work and the dipole are unchecked. About a fifth of the library was added after this comparison: most of its magnets, ordered alloys and semimetals, every crystal of over 24 atoms, and those with Pr, Nd or a noble gas.", "properties": {"valence offset": {"bar": "missed, with a mean error in a change of 0.92 eV, against a bar of 0.35 and 1.76 for predicting no change", "least_change_taken_as_resolved": "0.95 eV"}, "conduction offset": {"bar": "missed, with a mean error in a change of 0.70 eV, against a bar of 0.35 and 1.42 for predicting no change", "least_change_taken_as_resolved": "0.95 eV"}}}, "known_limit": "Where our DFT code holds a lanthanide's 4f shell in the core, it uses pslibrary's PAW files with an added f projector. That projector was set by agreement with VASP, so a repeat in VASP isn't wholly independent. Our DFT code often warns that a k-mesh, which is shifted off Γ, lacks the crystal's symmetry. For 107 bulk crystals with that warning, the HSE06 gaps were within 0.1 eV of VASP's. Its effect on the slabs is untested.", "warnings": ["The 4f electrons of Sm are held in the core, as for a trivalent atom, by pslibrary's PAW files with an added f projector that was set by agreement with VASP.", "Nothing tests how far the two crystals would react in time, or whether this interface could be grown. Other faces, endings or oxygen contents can give very different values."], "caution": "Some of these results are doubtful; see the notes after them.", "substrate": {"formula": "Th3N4", "space_group": "R-3m", "lattice_lengths_A": [3.872, 3.872, 27.299], "face": "(0001)", "cells_in_the_ending": 1, "outer_planes_before_relaxing": "N, Th at 0.6 Å, N at 2.4 Å", "on_the_relaxed_bare_face": "each element's outermost atom lies at a depth of 0.0 Å for N and 0.5 Å for Th", "hse06_gap_eV": 2.23, "r2scan_rvv10_gap_without_spin_orbit_coupling_eV": 1.74, "spin_orbit_coupling_included": true, "bare_ionisation_energy_eV": 4.82, "bare_electron_affinity_eV": 2.59}, "film": {"formula": "SmSF", "space_group": "P4/nmm", "lattice_lengths_A": [3.866, 3.866, 6.854], "face": "(001)", "cells_in_the_ending": 1, "outer_planes_before_relaxing": "S, Sm at 0.9 Å, F₂ at 2.4 Å", "on_the_relaxed_bare_face": "each element's outermost atom lies at a depth of 0.0 Å for S, 0.9 Å for Sm and 2.4 Å for F", "note": "The lattice lengths are the unstrained crystal's, and the bare levels the strained film's.", "hse06_gap_eV": 2.04, "r2scan_rvv10_gap_without_spin_orbit_coupling_eV": 1.6, "spin_orbit_coupling_included": true, "bare_ionisation_energy_eV": 7.06, "bare_electron_affinity_eV": 5.02}, "fit": "5 cells of SmSF(001) on 6 of Th₃N₄(0001), with [100] along [1-210], in 77.9 Å² and 174 atoms; the film is strained by +4.1% and +0.1% in the plane and −1.6% along its normal", "values": {"valence_offset_eV": -1.58, "conduction_offset_eV": -1.78, "work_of_separation_J_per_m2": 1.1, "shortest_distance_across_A": 2.18, "interface_dipole_eV": 0.65, "alignment": "staggered (type II), with the lower conduction edge in SmSF and the higher valence edge in Th₃N₄"}, "standard_errors": {"valence_offset_eV": 0.2, "conduction_offset_eV": 0.2, "interface_dipole_eV": 0.2}, "definitions": {"valence_offset_eV": "The film's valence edge less the substrate's.", "conduction_offset_eV": "The film's conduction edge less the substrate's.", "work_of_separation_J_per_m2": "The energy to part the interface into two relaxed slabs, with the film still strained.", "shortest_distance_across_A": "The shortest distance between an atom of the substrate and one of the film.", "interface_dipole_eV": "How far joining raises the film's levels against the substrate's, from where a common vacuum level puts them.", "standard_errors": "Rough allowances for tied endings, a field in a slab, charge in r²SCAN's bands or a semimetal's gap on the k-mesh. They aren't statistical, and leave out the method's own error."}, "search": ["the learned potential PET-MAD, with D3's dispersion, relaxed 32 placings, and has a work of separation of 1.41 J/m² for this one", "Th₃N₄ ends, before relaxing and in one cell of its face, in N, Th at 0.6 Å, N at 2.4 Å", "SmSF ends, before relaxing and in one cell of its face, in S, Sm at 0.9 Å, F₂ at 2.4 Å", "the potential has no spin, and was given Y in place of Sm"], "other_endings": [], "bonding": "shortest distance across 2.18 Å (Sm–N, the film's atom first); contacts within 1.17 times their covalent radii and 0.7 Å of both atoms' shortest: Sm–N 3.9 per nm² at 2.18–2.33 Å, S–Th 14.1 per nm² at 2.91–3.51 Å, Sm–Th 1.3 per nm² at 3.66 Å", "structure": {"cell_A": [[3.872, 0.0, 0.0], [0.0, 20.12, 0.0], [0.0, 0.0, 50.4]], "symbols": "N Th N Th N Th N N Th N Th N Th N N Th N Th N Th N N Th N Th N Th N N Th N Th N Th N N Th N Th N Th N N Th N Th N Th N N Th N Th N Th N N Th N Th N Th N N Th N Th N Th N N Th N Th N Th N N Th N Th N Th N S Sm F F Sm S S Sm F F Sm S S Sm F F Sm S S Sm F F Sm S S Sm F F Sm S S Sm F F Sm S S Sm F F Sm S S Sm F F Sm S S Sm F F Sm S S Sm F F Sm S S Sm F F Sm S S Sm F F Sm S S Sm F F Sm S S Sm F F Sm S S Sm F F Sm S", "substrate_atoms": 84, "positions_from_the_learned_potential_A": [[1.92, 1.1, 7.07], [3.86, 2.22, 7.64], [1.94, 3.35, 9.46], [1.92, 1.11, 10.67], [0.0, 2.24, 11.85], [1.94, 3.35, 13.7], [1.94, 1.12, 14.27], [1.94, 3.35, 16.15], [1.94, 1.12, 16.73], [3.87, 2.24, 18.57], [3.87, 19.86, 19.7], [3.86, 0.27, 21.96], [3.87, 2.24, 22.86], [3.86, 18.03, 24.03], [3.86, 4.46, 7.07], [1.92, 5.57, 7.64], [0.01, 6.7, 9.46], [3.86, 4.46, 10.67], [1.94, 5.59, 11.85], [3.87, 6.71, 13.7], [0.0, 4.47, 14.27], [3.87, 6.71, 16.15], [3.87, 4.47, 16.73], [1.94, 5.59, 18.57], [1.92, 3.47, 19.71], [0.0, 4.8, 20.92], [1.94, 5.51, 22.55], [1.93, 2.88, 21.91], [1.92, 7.81, 7.07], [3.86, 8.93, 7.64], [1.94, 10.06, 9.46], [1.92, 7.81, 10.67], [0.0, 8.94, 11.85], [1.94, 10.06, 13.7], [1.94, 7.82, 14.27], [1.94, 10.06, 16.15], [1.94, 7.82, 16.73], [3.87, 8.94, 18.57], [3.85, 6.74, 19.65], [1.98, 7.48, 21.19], [3.83, 8.71, 22.83], [3.87, 6.37, 23.61], [3.86, 11.16, 7.07], [1.92, 12.28, 7.64], [0.01, 13.41, 9.46], [3.86, 11.16, 10.67], [1.94, 12.3, 11.85], [3.87, 13.41, 13.7], [0.0, 11.18, 14.27], [3.87, 13.41, 16.15], [3.87, 11.18, 16.73], [1.94, 12.3, 18.57], [1.93, 10.19, 19.95], [3.86, 11.37, 20.85], [1.93, 12.39, 22.72], [1.91, 9.98, 22.52], [1.92, 14.52, 7.07], [3.86, 15.63, 7.64], [1.94, 16.76, 9.46], [1.92, 14.52, 10.67], [-0.0, 15.65, 11.85], [1.94, 16.77, 13.7], [1.94, 14.53, 14.27], [1.94, 16.77, 16.15], [1.94, 14.53, 16.73], [3.87, 15.65, 18.57], [3.86, 13.4, 19.69], [1.94, 14.11, 21.03], [3.86, 15.75, 22.98], [3.86, 13.44, 23.71], [3.86, 17.87, 7.07], [1.92, 18.99, 7.64], [0.01, 20.12, 9.46], [3.86, 17.87, 10.67], [1.94, 19.0, 11.85], [3.87, 20.12, 13.7], [-0.0, 17.88, 14.27], [3.87, 20.12, 16.15], [3.87, 17.88, 16.73], [1.94, 19.0, 18.57], [1.93, 16.65, 19.89], [3.86, 17.85, 20.64], [1.93, 18.86, 22.83], [1.93, 16.66, 22.27], [3.87, 17.95, 43.33], [1.93, 15.93, 42.43], [1.93, 17.95, 40.93], [3.87, 15.93, 40.99], [3.86, 17.95, 39.47], [1.93, 15.93, 38.69], [3.86, 17.95, 36.69], [1.93, 15.93, 35.86], [1.93, 17.95, 34.29], [3.86, 15.93, 34.35], [3.86, 17.95, 32.78], [1.93, 15.93, 31.95], [3.86, 17.95, 29.95], [1.93, 15.81, 29.18], [1.93, 18.22, 27.33], [3.86, 15.96, 27.75], [3.86, 17.75, 26.15], [1.93, 15.69, 25.4], [3.87, 13.92, 43.33], [1.93, 11.9, 42.43], [1.93, 13.92, 40.93], [3.87, 11.91, 40.99], [3.86, 13.92, 39.47], [1.93, 11.91, 38.69], [3.86, 13.92, 36.69], [1.93, 11.91, 35.86], [1.93, 13.92, 34.29], [3.86, 11.91, 34.35], [3.86, 13.92, 32.78], [1.93, 11.91, 31.95], [3.86, 13.92, 29.95], [1.93, 11.95, 29.24], [1.93, 13.8, 27.67], [3.87, 11.88, 27.78], [3.86, 13.63, 25.98], [1.93, 11.62, 25.54], [3.87, 9.9, 43.33], [1.93, 7.88, 42.43], [1.93, 9.9, 40.93], [3.87, 7.88, 40.99], [3.86, 9.9, 39.47], [1.93, 7.89, 38.69], [3.86, 9.9, 36.69], [1.93, 7.89, 35.86], [1.93, 9.9, 34.29], [3.86, 7.89, 34.35], [3.86, 9.9, 32.78], [1.93, 7.89, 31.95], [3.86, 9.9, 29.95], [1.93, 7.83, 29.22], [1.93, 9.81, 27.84], [3.87, 7.86, 27.67], [3.86, 9.89, 26.58], [1.93, 8.26, 25.25], [3.87, 5.87, 43.33], [1.93, 3.86, 42.43], [1.93, 5.87, 40.93], [3.87, 3.86, 40.99], [3.86, 5.87, 39.47], [1.93, 3.86, 38.69], [3.86, 5.88, 36.69], [1.93, 3.86, 35.86], [1.93, 5.87, 34.29], [3.86, 3.86, 34.35], [3.86, 5.87, 32.78], [1.93, 3.86, 31.95], [3.86, 5.88, 29.95], [1.93, 3.96, 29.22], [1.93, 6.01, 27.52], [3.87, 3.95, 27.71], [3.87, 6.1, 25.85], [1.93, 4.03, 25.19], [3.87, 1.85, 43.33], [1.93, 19.95, 42.43], [1.93, 1.85, 40.93], [3.87, 19.96, 40.99], [3.86, 1.85, 39.47], [1.93, 19.96, 38.69], [3.86, 1.85, 36.69], [1.93, 19.96, 35.86], [1.93, 1.85, 34.29], [3.86, 19.96, 34.35], [3.86, 1.85, 32.78], [1.93, 19.96, 31.95], [3.86, 1.85, 29.95], [1.93, 19.94, 29.21], [1.93, 1.98, 27.72], [3.87, 20.08, 27.52], [3.86, 2.04, 26.5], [1.93, 0.81, 24.92]], "relaxed_positions_A": [[1.92, 1.1, 7.07], [3.86, 2.22, 7.64], [1.94, 3.35, 9.46], [1.92, 1.11, 10.67], [0.0, 2.24, 11.85], [1.94, 3.35, 13.7], [1.94, 1.12, 14.27], [1.94, 3.35, 16.15], [1.94, 1.12, 16.73], [3.87, 2.24, 18.57], [3.87, 19.92, 19.68], [3.87, 0.36, 21.95], [3.87, 2.28, 22.91], [3.87, 18.08, 23.97], [3.86, 4.46, 7.07], [1.92, 5.57, 7.64], [0.01, 6.7, 9.46], [3.86, 4.46, 10.67], [1.94, 5.59, 11.85], [3.87, 6.71, 13.7], [0.0, 4.47, 14.27], [3.87, 6.71, 16.15], [3.87, 4.47, 16.73], [1.94, 5.59, 18.57], [1.94, 3.48, 19.72], [-0.0, 4.8, 20.96], [1.93, 5.52, 22.6], [1.93, 2.9, 21.96], [1.92, 7.81, 7.07], [3.86, 8.93, 7.64], [1.94, 10.06, 9.46], [1.92, 7.81, 10.67], [0.0, 8.94, 11.85], [1.94, 10.06, 13.7], [1.94, 7.82, 14.27], [1.94, 10.06, 16.15], [1.94, 7.82, 16.73], [3.87, 8.94, 18.57], [3.87, 6.76, 19.68], [1.93, 7.51, 21.21], [3.87, 8.79, 22.84], [3.87, 6.36, 23.67], [3.86, 11.16, 7.07], [1.92, 12.28, 7.64], [0.01, 13.41, 9.46], [3.86, 11.16, 10.67], [1.94, 12.3, 11.85], [3.87, 13.41, 13.7], [0.0, 11.18, 14.27], [3.87, 13.41, 16.15], [3.87, 11.18, 16.73], [1.94, 12.3, 18.57], [1.94, 10.2, 19.9], [3.87, 11.28, 20.86], [1.94, 12.41, 22.81], [1.94, 10.02, 22.7], [1.92, 14.52, 7.07], [3.86, 15.63, 7.64], [1.94, 16.76, 9.46], [1.92, 14.52, 10.67], [0.0, 15.65, 11.85], [1.94, 16.77, 13.7], [1.94, 14.53, 14.27], [1.94, 16.77, 16.15], [1.94, 14.53, 16.73], [3.87, 15.65, 18.57], [3.87, 13.4, 19.74], [1.94, 14.12, 21.09], [3.87, 15.77, 22.93], [3.87, 13.47, 23.77], [3.86, 17.87, 7.07], [1.92, 18.99, 7.64], [0.01, 20.12, 9.46], [3.86, 17.87, 10.67], [1.94, 19.0, 11.85], [3.87, 20.12, 13.7], [0.0, 17.88, 14.27], [3.87, 20.12, 16.15], [3.87, 17.88, 16.73], [1.94, 19.0, 18.57], [1.94, 16.71, 19.85], [3.87, 17.89, 20.63], [1.93, 18.87, 22.8], [1.93, 16.69, 22.27], [3.87, 18.04, 43.56], [1.94, 16.02, 42.66], [1.94, 18.04, 41.16], [3.87, 16.02, 41.21], [3.87, 18.04, 39.7], [1.93, 16.02, 38.92], [3.87, 18.04, 36.92], [1.93, 16.02, 36.09], [1.93, 18.04, 34.51], [3.87, 16.02, 34.58], [3.87, 18.04, 33.01], [1.93, 16.02, 32.18], [3.87, 18.04, 30.17], [1.93, 15.96, 29.25], [1.93, 18.21, 27.59], [3.87, 16.04, 27.85], [3.87, 17.92, 26.15], [1.93, 15.83, 25.43], [3.87, 14.01, 43.56], [1.94, 11.99, 42.66], [1.94, 14.01, 41.16], [3.87, 12.0, 41.21], [3.87, 14.01, 39.7], [1.93, 12.0, 38.92], [3.87, 14.01, 36.92], [1.93, 12.0, 36.09], [1.93, 14.01, 34.51], [3.87, 12.0, 34.58], [3.87, 14.01, 33.01], [1.93, 12.0, 32.18], [3.87, 14.01, 30.17], [1.93, 12.05, 29.39], [1.93, 13.93, 27.81], [3.87, 11.98, 27.93], [3.87, 13.77, 26.07], [1.93, 11.71, 25.63], [3.87, 9.99, 43.56], [1.94, 7.97, 42.66], [1.94, 9.99, 41.16], [3.87, 7.98, 41.21], [3.87, 9.99, 39.7], [1.93, 7.98, 38.92], [3.87, 9.99, 36.92], [1.93, 7.98, 36.09], [1.93, 9.99, 34.51], [3.87, 7.98, 34.58], [3.87, 9.99, 33.01], [1.93, 7.98, 32.18], [3.87, 9.99, 30.17], [1.93, 7.93, 29.37], [1.93, 9.92, 28.0], [3.87, 7.94, 27.84], [3.87, 9.98, 26.65], [1.93, 8.27, 25.38], [3.87, 5.96, 43.56], [1.94, 3.95, 42.66], [1.94, 5.96, 41.16], [3.87, 3.95, 41.21], [3.87, 5.96, 39.7], [1.93, 3.95, 38.92], [3.87, 5.96, 36.92], [1.93, 3.95, 36.09], [1.93, 5.96, 34.51], [3.87, 3.95, 34.58], [3.87, 5.96, 33.01], [1.93, 3.95, 32.18], [3.87, 5.96, 30.17], [1.93, 4.03, 29.36], [1.93, 6.01, 27.69], [3.87, 4.02, 27.84], [3.87, 6.13, 25.96], [1.93, 3.99, 25.28], [3.87, 1.94, 43.56], [1.94, 20.04, 42.66], [1.94, 1.94, 41.16], [3.87, 20.05, 41.21], [3.87, 1.94, 39.7], [1.93, 20.05, 38.92], [3.87, 1.94, 36.92], [1.93, 20.05, 36.09], [1.93, 1.94, 34.51], [3.87, 20.05, 34.58], [3.87, 1.94, 33.01], [1.93, 20.05, 32.18], [3.87, 1.94, 30.17], [1.93, 20.01, 29.35], [1.93, 2.01, 27.88], [3.87, 20.12, 27.73], [3.87, 2.08, 26.56], [1.93, 0.64, 25.09]], "largest_force_eV_per_A": 0.015}, "notes_on_the_results": {"warnings": ["In r²SCAN's narrower gaps the two crystals' bands overlap, so charge that passes between them may make the offsets too small.", "The joined cell has rearranged, moving an atom of N in Th₃N₄ by 2.3 Å, and another search could end elsewhere."]}, "run_times": ["structure search with the learned potential PET-MAD and D3 (174 atoms): 529 s on 16 vCPUs (AMD EPYC).", "r²SCAN+rVV10 potentials and edges of a bulk crystal in our DFT code, 2 runs (6 to 7 atoms): 4 to 6 s each on 16 vCPUs (AMD EPYC).", "HSE06 band edges of a bulk crystal in our DFT code (7 atoms): 7 s on 16 vCPUs (AMD EPYC).", "HSE06 band edges of a bulk crystal in our DFT code (6 atoms): 72 s on 16 vCPUs (Intel Xeon).", "r²SCAN+rVV10 relaxation of a slab in our DFT code, 4 runs (84 to 174 atoms): 255 to 4,010 s each on 16 vCPUs (Intel Xeon).", "r²SCAN+rVV10 single point of a slab in our DFT code, 3 runs (84 to 174 atoms): 98 to 1,326 s each on 16 vCPUs (Intel Xeon)."]}